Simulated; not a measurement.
{"series": "Wet etching by H₃O⁺ (hydrolysis), with 1 further water molecule: Si–NHSiH₃, with NH₂ or F on the centre", "what_changes": "the number of F groups on the centre", "about": "These values are gathered from the members' own records, and the series may have further members that aren't given here. A pair of members is compared in the methods that have both. The methods disagree on it if two put it in opposite orders, each by more than any stated margin, and it's otherwise too close to tell if one is within that margin. Signs are counted likewise. A percentage is null where the mean size is within the margin. Agreement between methods doesn't show that they're right.", "quantities": [{"quantity": "the free-energy barrier at 25 °C, in kJ/mol, as the largest rise from the separate reactants, their complex or an intermediate", "methods_and_checks": ["Each cluster is a free molecule, whose name gives the bond that breaks after a dash, or as atoms 1 and 2 of its SMILES, and one step's rate isn't a film's etch rate. The functionals' values are def2-TZVPD single points by PySCF 2.15.1, in SMD water unless another continuum is named, on B3LYP-D4's structures, which a learned potential proposed, and with B3LYP-D4's vibrations. Any CCSD(T) is Psi4 1.11's DLPNO, with MP2's correction to the basis limit and ωB97M-V's solvation. The separate reactants are the cluster alone, and the etchant with its waters, each at 1 mol/L but for water, which is pure. Every method's barrier is along the path whose top is the lowest found by ωB97M-V, though it may start from a minimum beside that path, and every method's highest free energy is on that same path, which needn't be the lowest by the other methods. These calculations missed their check against measurements. ωB97M-V's barriers are 13 kJ/mol (17%) off on average for molecules in water, and order 49 of 53 clearly different pairs rightly, but its differences are about as far off as the measured ones are large. Against films' etch rates it's 27 kJ/mol (30%) off for Si, Ge and their compounds, and 44 (54%) too low for metals' oxides. It orders only 24 of 35 clear pairs of films rightly, and wrongly makes nitride faster than silica in dilute HF, and Ge slower than Si in H₂O₂.", "The continuum alone hydrates a small ion too weakly, so with few waters the separate reactants lie too high, by tens of kJ/mol where there are none, and the levels above them are too low. The barrier can still be much higher, with so little water to carry a proton or hydrate the group that leaves.", "Water's own path also runs in such a bath, so a barrier above water's doesn't mean that this etchant slows the step."]}, {"quantity": "the path's highest free energy above the separate reactants at 25 °C, in kJ/mol", "methods_and_checks": ["Each cluster is a free molecule, whose name gives the bond that breaks after a dash, or as atoms 1 and 2 of its SMILES, and one step's rate isn't a film's etch rate. The functionals' values are def2-TZVPD single points by PySCF 2.15.1, in SMD water unless another continuum is named, on B3LYP-D4's structures, which a learned potential proposed, and with B3LYP-D4's vibrations. Any CCSD(T) is Psi4 1.11's DLPNO, with MP2's correction to the basis limit and ωB97M-V's solvation. The separate reactants are the cluster alone, and the etchant with its waters, each at 1 mol/L but for water, which is pure. Every method's barrier is along the path whose top is the lowest found by ωB97M-V, though it may start from a minimum beside that path, and every method's highest free energy is on that same path, which needn't be the lowest by the other methods. These calculations missed their check against measurements. ωB97M-V's barriers are 13 kJ/mol (17%) off on average for molecules in water, and order 49 of 53 clearly different pairs rightly, but its differences are about as far off as the measured ones are large. Against films' etch rates it's 27 kJ/mol (30%) off for Si, Ge and their compounds, and 44 (54%) too low for metals' oxides. It orders only 24 of 35 clear pairs of films rightly, and wrongly makes nitride faster than silica in dilute HF, and Ge slower than Si in H₂O₂.", "The continuum alone hydrates a small ion too weakly, so with few waters the separate reactants lie too high, by tens of kJ/mol where there are none, and the levels above them are too low. The barrier can still be much higher, with so little water to carry a proton or hydrate the group that leaves.", "Water's own path also runs in such a bath, so a barrier above water's doesn't mean that this etchant slows the step."], "members": [{"member": "Si(NH₂)₂F–NHSiH₃", "ωB97M-V": -9.0, "PBE0-D3(BJ)": -12.1, "r²SCAN-D4": -10.5, "LC-ωPBE-D3(BJ)": -11.5, "CCSD(T)": -7.5, "ωB97M-V in C-PCM": -17.4}, {"member": "SiF₃–NHSiH₃", "ωB97M-V": 54.7, "PBE0-D3(BJ)": 55.3, "r²SCAN-D4": 57.2, "LC-ωPBE-D3(BJ)": 56.7, "CCSD(T)": 51.8, "ωB97M-V in C-PCM": 43.4}], "agreement": {"margin": 4.0, "all methods": {"on_each_member's_sign": {"agree": 2, "disagree": 0}, "on_each_pair's_order": {"agree": 1, "disagree": 0}}, "PBE0-D3(BJ) against ωB97M-V": {"on_each_member's_sign": {"agree": 2, "disagree": 0}, "on_each_pair's_order": {"agree": 1, "disagree": 0}, "mean_difference": -1.25, "mean_absolute_difference_as_percent_of_the_mean_size": 5.8, "mean_absolute_difference_in_changes_between_members_as_percent_of_their_mean_size": 5.8}, "r²SCAN-D4 against ωB97M-V": {"on_each_member's_sign": {"agree": 2, "disagree": 0}, "on_each_pair's_order": {"agree": 1, "disagree": 0}, "mean_difference": 0.5, "mean_absolute_difference_as_percent_of_the_mean_size": 6.3, "mean_absolute_difference_in_changes_between_members_as_percent_of_their_mean_size": 6.3}, "LC-ωPBE-D3(BJ) against ωB97M-V": {"on_each_member's_sign": {"agree": 2, "disagree": 0}, "on_each_pair's_order": {"agree": 1, "disagree": 0}, "mean_difference": -0.25, "mean_absolute_difference_as_percent_of_the_mean_size": 7.1, "mean_absolute_difference_in_changes_between_members_as_percent_of_their_mean_size": 7.1}, "CCSD(T) against ωB97M-V": {"on_each_member's_sign": {"agree": 2, "disagree": 0}, "on_each_pair's_order": {"agree": 1, "disagree": 0}, "mean_difference": -0.7, "mean_absolute_difference_as_percent_of_the_mean_size": 6.9, "mean_absolute_difference_in_changes_between_members_as_percent_of_their_mean_size": 6.9}, "ωB97M-V in C-PCM against ωB97M-V": {"on_each_member's_sign": {"agree": 2, "disagree": 0}, "on_each_pair's_order": {"agree": 1, "disagree": 0}, "mean_difference": -9.85, "mean_absolute_difference_as_percent_of_the_mean_size": 30.9, "mean_absolute_difference_in_changes_between_members_as_percent_of_their_mean_size": 4.6}}}]}